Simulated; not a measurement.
{"series": "O replaced by 2 Cl (1 for each (1×1) cell), on bare (0001) faces of the class: oxide", "what_changes": "the material, and with it the slab's cell and thickness", "about": "These values are gathered from the members' own records, and the series may have further members that aren't given here. A pair of members is compared in the methods that have both. The methods disagree on it if two put it in opposite orders, each by more than any stated margin, and it's otherwise too close to tell if one is within that margin. Signs are counted likewise. A percentage is null where the mean size is within the margin. Agreement between methods doesn't show that they're right.", "quantities": [{"quantity": "the mean energy of O(surface) + 2 HCl(g) → 2 Cl(surface) + H₂O(g), in eV", "methods_and_checks": ["r²SCAN+rVV10, on the lowest structures that a search on learned potentials and DFT's relaxations found. A mean or a change counts from the starting surface. RPBE, rev-vdW-DF2 and HSE06 are single points on the r²SCAN+rVV10 structures and lattice, and of those only rev-vdW-DF2 has dispersion. The cell keeps the untreated lattice, so a modified layer can be strained. Energies have no zero-point, thermal or spin–orbit terms, and none is a barrier. These values haven't been checked against measurements."], "members": [{"member": "bare hexagonal La₂O₃(0001), at 7.5 per nm²", "note": "Back bonds broken in the cell, besides those of the atoms that were exchanged: 9. Added atoms that lie beneath a neighbour: 9. Atoms other than H, N, O, S and halogens that lie over 1.2 Å from the starting places that they best match: 9 La (up to 4.9 Å; 6 lifted by over 1.5 Å, and at most 4.3). With so many moved, another matching of the atoms could give far fewer broken and new bonds. New bonds among the surface's own atoms: 6 La–O.", "r²SCAN+rVV10": -2.82, "RPBE": -2.25, "rev-vdW-DF2": -2.55, "HSE06": -2.75}, {"member": "bare α-Al₂O₃(0001), at 5.1 per nm²", "note": "Back bonds broken in the cell, besides those of the atoms that were exchanged: 4. Added atoms that lie beneath a neighbour: 3. Atoms other than H, N, O, S and halogens that lie over 1.2 Å from the starting places that they best match: 6 Al (up to 5.8 Å; 1 lifted by over 1.5 Å, and at most 4.8). New bonds among the surface's own atoms: 7 Al–O.", "r²SCAN+rVV10": -0.9, "RPBE": -0.7, "rev-vdW-DF2": -0.85, "HSE06": -0.75}], "agreement": {"margin": 0.03, "all methods": {"on_each_member's_sign": {"agree": 2, "disagree": 0}, "on_each_pair's_order": {"agree": 1, "disagree": 0}}, "RPBE against r²SCAN+rVV10": {"on_each_member's_sign": {"agree": 2, "disagree": 0}, "on_each_pair's_order": {"agree": 1, "disagree": 0}, "mean_difference": 0.385, "mean_absolute_difference_as_percent_of_the_mean_size": 20.7, "mean_absolute_difference_in_changes_between_members_as_percent_of_their_mean_size": 19.3}, "rev-vdW-DF2 against r²SCAN+rVV10": {"on_each_member's_sign": {"agree": 2, "disagree": 0}, "on_each_pair's_order": {"agree": 1, "disagree": 0}, "mean_difference": 0.16, "mean_absolute_difference_as_percent_of_the_mean_size": 8.6, "mean_absolute_difference_in_changes_between_members_as_percent_of_their_mean_size": 11.5}, "HSE06 against r²SCAN+rVV10": {"on_each_member's_sign": {"agree": 2, "disagree": 0}, "on_each_pair's_order": {"agree": 1, "disagree": 0}, "mean_difference": 0.11, "mean_absolute_difference_as_percent_of_the_mean_size": 5.9, "mean_absolute_difference_in_changes_between_members_as_percent_of_their_mean_size": 4.2}}}, {"quantity": "the rise of the vacuum level over the slab's inside, in eV", "methods_and_checks": ["r²SCAN+rVV10, on the lowest structures that a search on learned potentials and DFT's relaxations found. A mean or a change counts from the starting surface. RPBE, rev-vdW-DF2 and HSE06 are single points on the r²SCAN+rVV10 structures and lattice, and of those only rev-vdW-DF2 has dispersion. The cell keeps the untreated lattice, so a modified layer can be strained. Energies have no zero-point, thermal or spin–orbit terms, and none is a barrier. These values haven't been checked against measurements. A rebuilt layer's shift of levels depends on the structure that its search ended in, which all the methods share. In 76 such layers a second search moved it by a mean 22% (0.24 eV) in r²SCAN+rVV10, and by up to 2 eV, with a change of sign. It moved 78 plain overlayers' shifts by a mean 4%, and seven of those by 0.05 to 0.5 eV."], "members": [{"member": "bare hexagonal La₂O₃(0001), at 7.5 per nm²", "r²SCAN+rVV10": 1.65, "RPBE": 1.69, "rev-vdW-DF2": 1.54, "HSE06": 1.67}, {"member": "bare α-Al₂O₃(0001), at 5.1 per nm²", "r²SCAN+rVV10": 3.25, "RPBE": 3.19, "rev-vdW-DF2": 3.06, "HSE06": 3.33}], "agreement": {"margin": 0.03, "all methods": {"on_each_member's_sign": {"agree": 2, "disagree": 0}, "on_each_pair's_order": {"agree": 1, "disagree": 0}}, "RPBE against r²SCAN+rVV10": {"on_each_member's_sign": {"agree": 2, "disagree": 0}, "on_each_pair's_order": {"agree": 1, "disagree": 0}, "mean_difference": -0.01, "mean_absolute_difference_as_percent_of_the_mean_size": 2.0, "mean_absolute_difference_in_changes_between_members_as_percent_of_their_mean_size": 6.3}, "rev-vdW-DF2 against r²SCAN+rVV10": {"on_each_member's_sign": {"agree": 2, "disagree": 0}, "on_each_pair's_order": {"agree": 1, "disagree": 0}, "mean_difference": -0.15, "mean_absolute_difference_as_percent_of_the_mean_size": 6.1, "mean_absolute_difference_in_changes_between_members_as_percent_of_their_mean_size": 5.0}, "HSE06 against r²SCAN+rVV10": {"on_each_member's_sign": {"agree": 2, "disagree": 0}, "on_each_pair's_order": {"agree": 1, "disagree": 0}, "mean_difference": 0.05, "mean_absolute_difference_as_percent_of_the_mean_size": 2.0, "mean_absolute_difference_in_changes_between_members_as_percent_of_their_mean_size": 3.8}}}]}